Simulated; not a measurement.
{"series": "Wet etching by water, helped by NH₄⁺, with 3 further water molecules: Si–OSiH₃, with OH or OSiH₃ on the centre", "what_changes": "the number of OSiH₃ groups on the centre", "about": "These values are gathered from the members' own records, and the series may have further members that aren't given here. A pair of members is compared in the methods that have both. The methods disagree on it if two put it in opposite orders, each by more than any stated margin, and it's otherwise too close to tell if one is within that margin. Signs are counted likewise. A percentage is null where the mean size is within the margin. Agreement between methods doesn't show that they're right.", "quantities": [{"quantity": "the free-energy barrier at 25 °C, in kJ/mol, as the largest rise from the separate reactants, their complex or an intermediate", "methods_and_checks": ["Each cluster is a free molecule, whose name gives the bond that breaks after a dash, or as atoms 1 and 2 of its SMILES, and one step's rate isn't a film's etch rate. The functionals' values are def2-TZVPD single points by PySCF 2.15.1, in SMD water unless another continuum is named, on B3LYP-D4's structures, which a learned potential proposed, and with B3LYP-D4's vibrations. Any CCSD(T) is Psi4 1.11's DLPNO, with MP2's correction to the basis limit and ωB97M-V's solvation. The separate reactants are the cluster alone, and the etchant with its waters, each at 1 mol/L but for water, which is pure. Every method's barrier is along the path whose top is the lowest found by ωB97M-V, though it may start from a minimum beside that path, and every method's highest free energy is on that same path, which needn't be the lowest by the other methods. These calculations missed their check against measurements. ωB97M-V's barriers are 13 kJ/mol (17%) off on average for molecules in water, and order 49 of 53 clearly different pairs rightly, but its differences are about as far off as the measured ones are large. Against films' etch rates it's 27 kJ/mol (30%) off for Si, Ge and their compounds, and 44 (54%) too low for metals' oxides. It orders only 24 of 35 clear pairs of films rightly, and wrongly makes nitride faster than silica in dilute HF, and Ge slower than Si in H₂O₂.", "Water's own path also runs in such a bath, so a barrier above water's doesn't mean that this etchant slows the step."], "members": [{"member": "Si(OH)₃–OSiH₃", "note": "Associative.", "ωB97M-V": 95.0, "PBE0-D3(BJ)": 86.8, "r²SCAN-D4": 79.1, "LC-ωPBE-D3(BJ)": 93.9, "ωB97M-V in C-PCM": 104.3}, {"member": "Si(OSiH₃)(OH)₂–OSiH₃", "note": "Associative.", "ωB97M-V": 101.2, "PBE0-D3(BJ)": 94.5, "r²SCAN-D4": 82.2, "LC-ωPBE-D3(BJ)": 100.8, "ωB97M-V in C-PCM": 112.1}, {"member": "Si(OSiH₃)₂(OH)–OSiH₃", "note": "Associative.", "ωB97M-V": 96.4, "PBE0-D3(BJ)": 90.1, "r²SCAN-D4": 79.8, "LC-ωPBE-D3(BJ)": 97.4, "ωB97M-V in C-PCM": 107.9}], "agreement": {"margin": 4.0, "all methods": {"on_each_member's_sign": {"agree": 3, "disagree": 0}, "on_each_pair's_order": {"agree": 0, "disagree": 0, "too_close_to_tell": 3}}, "PBE0-D3(BJ) against ωB97M-V": {"on_each_member's_sign": {"agree": 3, "disagree": 0}, "on_each_pair's_order": {"agree": 2, "disagree": 0, "too_close_to_tell": 1}, "mean_difference": -7.07, "mean_absolute_difference_as_percent_of_the_mean_size": 7.2, "mean_absolute_difference_in_changes_between_members_as_percent_of_their_mean_size": 30.6}, "r²SCAN-D4 against ωB97M-V": {"on_each_member's_sign": {"agree": 3, "disagree": 0}, "on_each_pair's_order": {"agree": 0, "disagree": 0, "too_close_to_tell": 3}, "mean_difference": -17.2, "mean_absolute_difference_as_percent_of_the_mean_size": 17.6, "mean_absolute_difference_in_changes_between_members_as_percent_of_their_mean_size": 50.0}, "LC-ωPBE-D3(BJ) against ωB97M-V": {"on_each_member's_sign": {"agree": 3, "disagree": 0}, "on_each_pair's_order": {"agree": 1, "disagree": 0, "too_close_to_tell": 2}, "mean_difference": -0.167, "mean_absolute_difference_as_percent_of_the_mean_size": 0.9, "mean_absolute_difference_in_changes_between_members_as_percent_of_their_mean_size": 33.9}, "ωB97M-V in C-PCM against ωB97M-V": {"on_each_member's_sign": {"agree": 3, "disagree": 0}, "on_each_pair's_order": {"agree": 2, "disagree": 0, "too_close_to_tell": 1}, "mean_difference": 10.6, "mean_absolute_difference_as_percent_of_the_mean_size": 10.8, "mean_absolute_difference_in_changes_between_members_as_percent_of_their_mean_size": 35.5}}}, {"quantity": "the path's highest free energy above the separate reactants at 25 °C, in kJ/mol", "methods_and_checks": ["Each cluster is a free molecule, whose name gives the bond that breaks after a dash, or as atoms 1 and 2 of its SMILES, and one step's rate isn't a film's etch rate. The functionals' values are def2-TZVPD single points by PySCF 2.15.1, in SMD water unless another continuum is named, on B3LYP-D4's structures, which a learned potential proposed, and with B3LYP-D4's vibrations. Any CCSD(T) is Psi4 1.11's DLPNO, with MP2's correction to the basis limit and ωB97M-V's solvation. The separate reactants are the cluster alone, and the etchant with its waters, each at 1 mol/L but for water, which is pure. Every method's barrier is along the path whose top is the lowest found by ωB97M-V, though it may start from a minimum beside that path, and every method's highest free energy is on that same path, which needn't be the lowest by the other methods. These calculations missed their check against measurements. ωB97M-V's barriers are 13 kJ/mol (17%) off on average for molecules in water, and order 49 of 53 clearly different pairs rightly, but its differences are about as far off as the measured ones are large. Against films' etch rates it's 27 kJ/mol (30%) off for Si, Ge and their compounds, and 44 (54%) too low for metals' oxides. It orders only 24 of 35 clear pairs of films rightly, and wrongly makes nitride faster than silica in dilute HF, and Ge slower than Si in H₂O₂.", "Water's own path also runs in such a bath, so a barrier above water's doesn't mean that this etchant slows the step."], "members": [{"member": "Si(OH)₃–OSiH₃", "ωB97M-V": 95.0, "PBE0-D3(BJ)": 86.8, "r²SCAN-D4": 79.1, "LC-ωPBE-D3(BJ)": 93.9, "ωB97M-V in C-PCM": 104.3}, {"member": "Si(OSiH₃)(OH)₂–OSiH₃", "ωB97M-V": 101.2, "PBE0-D3(BJ)": 94.5, "r²SCAN-D4": 82.2, "LC-ωPBE-D3(BJ)": 100.8, "ωB97M-V in C-PCM": 112.1}, {"member": "Si(OSiH₃)₂(OH)–OSiH₃", "ωB97M-V": 96.4, "PBE0-D3(BJ)": 90.1, "r²SCAN-D4": 79.8, "LC-ωPBE-D3(BJ)": 97.4, "ωB97M-V in C-PCM": 107.9}], "agreement": {"margin": 4.0, "all methods": {"on_each_member's_sign": {"agree": 3, "disagree": 0}, "on_each_pair's_order": {"agree": 0, "disagree": 0, "too_close_to_tell": 3}}, "PBE0-D3(BJ) against ωB97M-V": {"on_each_member's_sign": {"agree": 3, "disagree": 0}, "on_each_pair's_order": {"agree": 2, "disagree": 0, "too_close_to_tell": 1}, "mean_difference": -7.07, "mean_absolute_difference_as_percent_of_the_mean_size": 7.2, "mean_absolute_difference_in_changes_between_members_as_percent_of_their_mean_size": 30.6}, "r²SCAN-D4 against ωB97M-V": {"on_each_member's_sign": {"agree": 3, "disagree": 0}, "on_each_pair's_order": {"agree": 0, "disagree": 0, "too_close_to_tell": 3}, "mean_difference": -17.2, "mean_absolute_difference_as_percent_of_the_mean_size": 17.6, "mean_absolute_difference_in_changes_between_members_as_percent_of_their_mean_size": 50.0}, "LC-ωPBE-D3(BJ) against ωB97M-V": {"on_each_member's_sign": {"agree": 3, "disagree": 0}, "on_each_pair's_order": {"agree": 1, "disagree": 0, "too_close_to_tell": 2}, "mean_difference": -0.167, "mean_absolute_difference_as_percent_of_the_mean_size": 0.9, "mean_absolute_difference_in_changes_between_members_as_percent_of_their_mean_size": 33.9}, "ωB97M-V in C-PCM against ωB97M-V": {"on_each_member's_sign": {"agree": 3, "disagree": 0}, "on_each_pair's_order": {"agree": 2, "disagree": 0, "too_close_to_tell": 1}, "mean_difference": 10.6, "mean_absolute_difference_as_percent_of_the_mean_size": 10.8, "mean_absolute_difference_in_changes_between_members_as_percent_of_their_mean_size": 35.5}}}]}